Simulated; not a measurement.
{"series": "Adsorption of the β-diketones on Mo(110), with half a layer of O in threefold hollows (2×1)", "what_changes": "the end groups", "about": "These values are gathered from the members' own records, and the series may have further members that aren't given here. A pair of members is compared in the methods that have both. The methods disagree on it if two put it in opposite orders, each by more than any stated margin, and it's otherwise too close to tell if one is within that margin. Signs are counted likewise. A percentage is null where the mean size is within the margin. Agreement between methods doesn't show that they're right.", "quantities": [{"quantity": "adsorption energy, in eV", "methods_and_checks": ["Plane-wave PAW DFT, with one adsorbate in a periodic slab's cell. A learned potential proposed the poses, r²SCAN+rVV10 relaxed the best, and the other functionals took its lowest structure, which they relaxed again on metals and left as it was elsewhere, so another form may be lower in them. Each value is for the lowest structure found in which the adsorbate stays whole, counted from the clean slab and the free adsorbate, and is negative for binding. A member that reacted in every start, or in effect in its lowest structure, is missing. Reactions weren't searched for and no barrier was calculated, so a member with no remark on a lower product may be only metastable too. Members can also differ in their cell, as each one's coverage shows, and unlike surfaces in their slab's thickness and in how fully they're ended."], "members": [{"member": "Hacac", "note": "0.9 per nm²; O bonded to the surface's Mo at 2.25 Å, hydrogen-bonded; the search also met a lower product of a reaction, at -2.79 eV in r²SCAN+rVV10; its class is unchecked against measurements", "r²SCAN+rVV10": -1.28, "rev-vdW-DF2": -1.06, "vdW-DF2": -0.9}, {"member": "Hhfac", "note": "0.9 per nm²; O bonded to the surface's Mo at 2.13 Å; the search also met a lower product of a reaction, at -2.09 eV in r²SCAN+rVV10; its class is unchecked against measurements", "r²SCAN+rVV10": -1.6, "rev-vdW-DF2": -1.12, "vdW-DF2": -0.64}, {"member": "Hthd", "note": "0.6 per nm²; O bonded to the surface's Mo at 2.24 Å; the search also met a lower product of a reaction, at -2.02 eV in r²SCAN+rVV10; its class is unchecked against measurements", "r²SCAN+rVV10": -1.32, "rev-vdW-DF2": -1.05, "vdW-DF2": -0.94}], "agreement": {"margin": 0.05, "all methods": {"on_each_member's_sign": {"agree": 3, "disagree": 0}, "on_each_pair's_order": {"agree": 0, "disagree": 2, "too_close_to_tell": 1}}, "rev-vdW-DF2 against r²SCAN+rVV10": {"on_each_member's_sign": {"agree": 3, "disagree": 0}, "on_each_pair's_order": {"agree": 2, "disagree": 0, "too_close_to_tell": 1}, "mean_difference": 0.323, "mean_absolute_difference_as_percent_of_the_mean_size": 23.1, "mean_absolute_difference_in_changes_between_members_as_percent_of_their_mean_size": 81.2}, "vdW-DF2 against r²SCAN+rVV10": {"on_each_member's_sign": {"agree": 3, "disagree": 0}, "on_each_pair's_order": {"agree": 0, "disagree": 2, "too_close_to_tell": 1}, "mean_difference": 0.573, "mean_absolute_difference_as_percent_of_the_mean_size": 41.0, "mean_absolute_difference_in_changes_between_members_as_percent_of_their_mean_size": 181.2}}}]}